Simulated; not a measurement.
{"property": "binding of a point defect to a dislocation", "host": "Mo", "host_structure": "bcc", "dislocation": "⟨100⟩ edge dislocation", "burgers_vector": "⟨100⟩, 3.13 Å long", "line": "⟨011⟩", "glide_plane": "{011}", "defect": "Bi in place of Mo", "series": ["Substitutes for Mo, and its vacancy, at the ⟨100⟩ edge dislocation in Mo, by defect", "Bi in place of Mo at the dislocations of Mo, by dislocation", "Substitutional Bi at the ⟨100⟩ edge dislocation in bcc elements, by host"], "definition": "The defect's energy in the perfect crystal less that at its best place found at the core, each over the same cell without it, so that a positive value means attraction. The defect is defined by the atoms added and removed, and may take any shape.", "cell": "A periodic cell of 588 atoms, 8.9 Å long along the line, has two straight dislocations of opposite sign. Each lies 20 Å from the nearest other, and the cell was strained to cancel its mean normal stresses across the line, which leaves shear stresses of up to 0.5 GPa. One dislocation takes the defect.", "method": "Plane-wave PAW DFT in our DFT code, at 0 K, with no vibrations or spin–orbit coupling. Every run has a cutoff of 330 eV (the middle of its fade, and below the program's default for many elements) and Gaussian smearing of 0.25 eV. PBEsol relaxed the structures, at its own lattice. The values in r²SCAN and RPBE are single points on those, scaled to each one's own volume. Each supercell's energy follows our DFT code's search for lower electronic states, magnetic ones included. The reference is a perfect supercell of 252 atoms with the same length along the line. Forces are under 0.02 eV/Å, with the atoms over 11 Å across the line from the defect held, on a 1×1×2 k-mesh that is shifted by a quarter step. Half-shifted meshes of 2×2×7 and 3×3×7 in the two cells, run from the same moments with no new search, change PBEsol's binding by -0.01 eV, which is added to each method's value. They also decide between places within 0.08 eV.", "search": "At the core the learned potential PET-MAD made 47 relaxations, from unlike sites and from random leaps. DFT relaxed 4 structures: the lowest of those and some sites picked for their strain or bonding. The perfect crystal was searched likewise, with 1 in DFT.", "known_errors": "This kind of calculation narrowly missed its check against measurements. r²SCAN gave 9 of 13 bindings within a factor of 1.5 (median error 18%), while H in Al, N in Fe, O in Ta and Ag in Al were 36 to 70% too weak. Differences between like cases had 13 of 16 signs right, but a median error of 53%, where 50% was allowed. That covers only the hosts Al, Fe, Ni, Cu, Ag, Ta and W. In a test with embedded-atom potentials, this cell bound a vacancy 3% more strongly in W and 0% more strongly in Fe than a cell over twice as wide. In 5 DFT repeats, a line at least half as long again changed the binding by 0.015 eV (3%) on average. In 11 random cases, a search twice as wide and from another seed changed none by over 0.03 eV (3%). On nine bindings in Al, Cu, Mo and W, eight of them in smaller cells, r²SCAN in VASP differed by 0.012 eV (2%) on average, and by at most 0.035 eV (9%). On 27 in Al, Nb and Ta it differed by 0.029 eV (4%) on average, and most for Fe, whose moments differed too: by 0.12 eV (14%) in Ta, and by 0.23 eV in Nb, where our DFT code found no binding. In 58 tests of r²SCAN, PBEsol and RPBE on small cells, these settings gave forces within 0.5% of those at 600 eV with the default cores.", "binding_energy_eV": {"PBEsol": 2.39, "r²SCAN": 2.39, "RPBE": 2.35}, "agreement": "All find attraction. They span 0.04 eV, or 2% of their mean size.", "by_place": {"about": "PBEsol's binding at each unlike place that it relaxed, on the relaxations' mesh, plus the finer meshes' change of the best place's binding. So the other rows can be 0.1 eV off.", "columns": ["x from the core's middle (Å)", "y", "the clean site's volume (% over the crystal's)", "nearest atoms", "binding (eV)"], "rows": [[0.8, 1.2, 23.7, "9 Mo at 2.69–3.27 Å", 2.39], [-1.0, 1.3, 21.1, "7 Mo at 2.70–3.12 Å", 2.26], [0.8, -0.7, -6.2, "9 Mo at 2.70–3.09 Å", 1.06], [3.9, -14.6, -0.3, "14 Mo at 2.79–3.18 Å", -0.03, "between the dislocations"]]}, "structures_in_PBEsol": {"about": "Of the main states. Atoms are given in Å from the guest, with z along the line, and at the core y normal to {011}. The crystal's nearest neighbours are 2.71 Å apart. A Löwdin charge depends on its basis, and suits only a comparison of the two places.", "clean_core": {"atoms_unlike_the_crystal's_by_common_neighbour_analysis_in_4.43_ang_of_line": {"other": 12}}, "at_the_core": {"ang_from_the_core's_middle": 1.4, "side": "away from the extra half-plane (stretched)", "clean_site's_Voronoi_volume_percent_over_the_crystal's": 23.7, "nearest_atoms": "9 Mo at 2.69–3.27 Å", "ang_off_its_site": 0.71, "host_atoms_that_moved_over_0.3_bonds": 0, "Lowdin_charge_e": -0.12, "moment_added_to_the_cell_muB": 0.0, "atoms": ["Bi 0.00 0.00 0.00", "Mo 0.06 -2.69 0.00", "Mo -1.97 2.05 -0.01", "Mo 2.07 2.01 0.00", "Mo 0.12 1.93 2.25", "Mo 0.12 1.93 -2.25", "Mo -2.27 -0.03 2.28", "Mo -2.27 -0.03 -2.29", "Mo 2.38 -0.11 2.23", "Mo 2.38 -0.11 -2.23", "Mo -1.37 -2.44 2.21", "Mo -1.37 -2.45 -2.22", "Mo -2.76 -2.29 0.00", "Mo 1.42 -2.47 2.23", "Mo 1.42 -2.47 -2.24", "Mo 2.86 -2.34 0.00", "Mo -3.87 0.01 0.00", "Mo 3.98 -0.04 0.00"]}, "in_the_perfect_crystal": {"nearest_atoms": "14 Mo at 2.80–3.15 Å", "ang_off_its_site": 0.0, "host_atoms_that_moved_over_0.3_bonds": 0, "Lowdin_charge_e": -0.01, "moment_added_to_the_cell_muB": 0.0, "atoms": ["Bi 0.00 0.00 0.00", "Mo 1.62 0.00 2.28", "Mo -1.62 0.00 -2.28", "Mo 1.62 0.00 -2.28", "Mo -1.62 0.00 2.28", "Mo -1.62 -2.29 0.00", "Mo 1.62 2.29 0.00", "Mo 1.62 -2.29 0.00", "Mo -1.62 2.30 0.00", "Mo 0.00 -2.23 -2.22", "Mo 0.00 2.23 2.22", "Mo 0.00 2.23 -2.22", "Mo 0.00 -2.23 2.22", "Mo -3.15 0.00 0.00", "Mo 3.15 0.00 0.00"]}}, "run_times": ["PBEsol relaxation of the host alone in the dipole's cell, with a search for lower electronic states, in our DFT code (588 atoms): 166 s on one H200.", "a search of a defect's sites and shapes, with the learned potential PET-MAD, 2 runs (252 to 588 atoms): 95 to 133 s each on 16 vCPUs (AMD EPYC, Intel Xeon).", "PBEsol relaxation of the defect in the dipole's cell, with a search for lower electronic states, in our DFT code, 4 runs (588 atoms): 156 to 184 s each on one H100.", "PBEsol single point of the host alone in the dipole's cell, on a finer mesh, in our DFT code (588 atoms): 70 s on one H200.", "PBEsol single point of the defect in the dipole's cell, on a finer mesh, in our DFT code (588 atoms): 89 s on one H100.", "r²SCAN single point of the defect in the dipole's cell, with a search for lower electronic states, in our DFT code (588 atoms): 257 s on one H100.", "r²SCAN single point of the host alone in the dipole's cell, with a search for lower electronic states, in our DFT code (588 atoms): 254 s on one H200.", "RPBE single point of the defect in the dipole's cell, with a search for lower electronic states, in our DFT code (588 atoms): 139 s on one H100.", "RPBE single point of the host alone in the dipole's cell, with a search for lower electronic states, in our DFT code (588 atoms): 136 s on one H200.", "PBEsol relaxation of the host alone in the perfect supercell, with a search for lower electronic states, in our DFT code (252 atoms): 1,207 s on 16 vCPUs (AMD EPYC).", "PBEsol relaxation of the defect in the perfect supercell, with a search for lower electronic states, in our DFT code (252 atoms): 35 s on one H100.", "PBEsol single point of the host alone in the perfect supercell, on a finer mesh, in our DFT code (252 atoms): 23 s on one H200.", "PBEsol single point of the defect in the perfect supercell, on a finer mesh, in our DFT code (252 atoms): 29 s on one H100.", "r²SCAN single point of the defect in the perfect supercell, with a search for lower electronic states, in our DFT code (252 atoms): 53 s on one H100.", "r²SCAN single point of the host alone in the perfect supercell, with a search for lower electronic states, in our DFT code (252 atoms): 2,073 s on 16 vCPUs (AMD EPYC).", "RPBE single point of the defect in the perfect supercell, with a search for lower electronic states, in our DFT code (252 atoms): 32 s on one H100.", "RPBE single point of the host alone in the perfect supercell, with a search for lower electronic states, in our DFT code (252 atoms): 1,298 s on 16 vCPUs (AMD EPYC)."]}